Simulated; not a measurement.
{"formula": "Zr6Pd16Al7", "space_group": "Fm-3m", "property": "Bader charges", "method": {"name": "r²SCAN, with Bader's analysis of the density", "program": "our DFT code", "known_error": "In our tests on over 100 crystals, our DFT code's and VASP's mean charges of an element differed by 0.01 e in the median, and by about 0.3 e at most, in perchlorates, where our DFT code's match a calculation with all the electrons."}, "notes": ["Sites are numbered by element in the order of the structure's list, and are given only where an element's atoms differ by 0.05 e or more.", "A Bader charge is not an oxidation state: in a salt it's usually smaller, and in an alloy it also counts how the atoms share the space.", "Our own script averages the atoms' charges, and gives any maximum of the density on a bond between two like atoms of a non-metal or metalloid to those atoms.", "Electrons between the atoms, as in an electride, count as an atom's unless the density has a maximum there."], "structure": {"cell": {"a": 12.32}, "sites": [["Zr", "24e", 0.2966, 0, 0], ["Pd", "32f", 0.1176, 0.1176, 0.1176], ["Pd", "32f", 0.3377, 0.3377, 0.3377], ["Al", "4a", 0, 0, 0], ["Al", "24d", 0, 0.25, 0.25]], "relaxed_in": "r²SCAN", "starting_structure": "a guess, made by putting other elements into another crystal's structure, and relaxing or resizing it with learned potentials"}, "values": {"mean_charges_e": {"Zr": 1.64, "Pd": -1.39, "Al": 1.77}, "charges_of_unlike_sites_e": {"Pd1": -1.11, "Pd2": -1.67, "Al1": 2.02, "Al2": 1.73}, "mean_basin_volumes_Å3": {"Zr": 15.1, "Pd": 20.7, "Al": 6.6}}, "ground_state": {"method": "r²SCAN", "program": "our DFT code", "energy_above_hull_meV_per_atom": 0, "magnetic_order": "none"}, "run_times": {"this_property": ["Our DFT code, r²SCAN single point with Bader charges (29 atoms, 6×6×6 k-mesh): 32 s on 16 vCPUs (Intel Xeon)."]}}